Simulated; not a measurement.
{"property": "wetting of a surface by a metal: the energies of its first pseudomorphic layers", "metal": "Zn", "substrate": "Hf(0001)", "series": ["Whole layers on Hf(0001), by the metal", "Whole layers of Zn, by the substrate"], "slab": "The slab was cut from the bulk crystal, and its lowest 2 atoms are held. Its cell has 8 atoms.", "method": "Plane-wave PAW DFT, with a dipole correction, a 15×15 k-mesh and 0.15 eV of Gaussian smearing, from which the energies are extrapolated to none. r²SCAN+rVV10 (cutoff 450 eV) chose the structures. PBEsol (420 eV), rev-vdW-DF2 (420 eV) and RPBE (420 eV) relaxed those again wherever they give a value, with no wider search. Each of these has its own lattice constant, with r²SCAN+rVV10's c/a. In the DFT code each final energy had a search for lower electronic states with collinear spins, which doesn't try every magnetic order. There is no spin–orbit, zero-point or thermal term, and no vibrations were calculated. The free atom is in each method's lowest state, which needn't be the real atom's.", "search": "Each layer has one atom in the face's smallest cell. It was relaxed from each deep hollow of the best stack so far. Each method then relaxed the best again from a shifted start with no symmetry, while the other places may be saddles. The buried layer began as the first, with its atom and the substrate's top one swapped. The face's smallest cell allows nothing with a longer period, such as a slightly denser or looser layer, a dislocation, a ripple, or an alloy or antiferromagnetic order within a layer, any of which could lie lower. The clean face is unreconstructed too, which favours wetting where the real one reconstructs.", "definitions": "A layer's energy is the best stack's with it less the best without it, for each atom, over the unstrained bulk metal. If the first is negative, a whole layer is lower than large islands on this bare surface, so the metal wets it in equilibrium. If it's positive, this pseudomorphic layer alone doesn't wet.", "known_errors": "This method missed our own mark against measurements. In r²SCAN+rVV10 the first layer's sign gave the observed growth in 29 of 35 pairs, and wrongly said 'wets' in 1 and 'does not wet' in 5, while guessing that metals alone are wetted gets 29. Most of the latter misses are cobalt's. Real growth needn't be in equilibrium, and no nitride or carbide was among those pairs. On twelve of their own faces, metals' layers, which should be zero, were within 0.04 eV of it (about 1% of their cohesive energies). The smallest cell can hold a layer that isn't stable. Growing a stack layer by layer can miss a lower one. ", "doubts": ["Some of these results are doubtful; see the notes after them."], "layers'_energies_over_the_bulk_metal_eV": {"layer 1": {"r²SCAN+rVV10": -0.24, "PBEsol": -0.22, "rev-vdW-DF2": -0.31, "RPBE": -0.35}, "layer 2": {"r²SCAN+rVV10": 0.03, "PBEsol": 0.01, "rev-vdW-DF2": -0.02, "RPBE": -0.02}, "layer 3": {"r²SCAN+rVV10": 0.04, "PBEsol": 0.03, "rev-vdW-DF2": -0.01, "RPBE": -0.01}}, "agreement_on_the_sign": {"layer 1": "all 4 methods agree", "layer 2": "too close to tell, as a value is within 0.04 eV of zero", "layer 3": "too close to tell, as a value is within 0.04 eV of zero"}, "first_layer's_change_of_the_surface_energy_J_per_m2": {"r²SCAN+rVV10": -0.44, "PBEsol": -0.41, "rev-vdW-DF2": -0.57, "RPBE": -0.62}, "first_layer's_binding_against_free_atoms_eV": {"r²SCAN+rVV10": 1.93, "PBEsol": 1.8, "rev-vdW-DF2": 1.41, "RPBE": 1.09}, "first_layer_buried_under_the_substrate's_top_layer_over_lying_on_it_eV": {"r²SCAN+rVV10": 0.38, "PBEsol": 0.4, "rev-vdW-DF2": 0.45, "RPBE": 0.48}, "free_atom's_unpaired_electrons": {"r²SCAN+rVV10": 0.0, "PBEsol": 0.0, "rev-vdW-DF2": 0.0, "RPBE": 0.0}, "bulk_metal_cohesive_energy_eV": {"r²SCAN+rVV10": 1.69, "PBEsol": 1.58, "rev-vdW-DF2": 1.1, "RPBE": 0.74}, "in_r²SCAN+rVV10": {"surface_cell_ang": [[3.186, 0.0], [1.593, 2.759]], "bulk_metal": "hcp, with a = 2.594 Å and c = 4.880 Å", "principal_strains_of_the_layers_percent": {"against its own hcp (0001)": [22.8, 22.8], "against fcc (111) at the same volume per atom": [17.2, 17.2]}, "clean_slab": {"work_function_eV": 4.35}, "with 1 layer": {"neighbours_beneath_from_the_first_layer_up": ["3 Hf at 2.85 Å, and straight above Hf at a depth of 4.66 Å"], "top_layer's_other_places_over_this_one_eV": {"3 Hf at 2.84 Å": 0.0}, "Hirshfeld_moments_from_the_first_layer_up_muB": [0.19], "work_function_eV": 3.95, "atoms_ang": ["Hf 0.000 0.000 2.000", "Hf 3.186 1.840 4.513", "Hf 0.000 0.000 7.076", "Hf 3.186 1.840 9.573", "Hf 0.000 0.000 12.093", "Hf 3.186 1.840 14.600", "Hf 0.000 0.000 17.130", "Hf 3.187 1.840 19.610", "Zn 4.780 2.760 21.786"]}, "with 2 layers": {"neighbours_beneath_from_the_first_layer_up": ["3 Hf at 2.88 Å, and straight above Hf at a depth of 4.67 Å", "3 Zn at 2.54 Å, and straight above Hf at a depth of 3.96 Å"], "top_layer's_other_places_over_this_one_eV": {"3 Zn at 2.54 Å": 0.03}, "Hirshfeld_moments_from_the_first_layer_up_muB": [0.0, 0.0], "work_function_eV": 3.65, "atoms_ang": ["Hf 0.000 0.000 2.000", "Hf 3.186 1.840 4.513", "Hf -0.001 0.000 7.075", "Hf 3.185 1.840 9.573", "Hf -0.002 0.000 12.093", "Hf 3.184 1.840 14.600", "Hf -0.003 0.000 17.139", "Hf 3.182 1.840 19.599", "Zn 4.775 2.759 21.811", "Zn 7.961 4.599 23.559"]}, "with 3 layers": {"neighbours_beneath_from_the_first_layer_up": ["3 Hf at 2.88 Å, and straight above Hf at a depth of 4.67 Å", "3 Zn at 2.58 Å, and straight above Hf at a depth of 4.03 Å", "3 Zn at 2.54 Å, and straight above Zn at a depth of 3.56 Å"], "top_layer's_other_places_over_this_one_eV": {"3 Zn at 2.55 Å": 0.03}, "Hirshfeld_moments_from_the_first_layer_up_muB": [0.0, 0.0, 0.0], "work_function_eV": 3.79, "atoms_ang": ["Hf 0.000 0.000 2.000", "Hf 3.186 1.840 4.513", "Hf 0.001 0.000 7.075", "Hf 3.188 1.840 9.571", "Hf 0.003 0.000 12.094", "Hf 3.190 1.840 14.591", "Hf 0.004 0.001 17.150", "Hf 3.191 1.840 19.598", "Zn 4.784 2.760 21.818", "Zn 7.971 4.600 23.625", "Zn 9.564 5.520 25.376"]}, "with the buried layer": {"top_atoms_ang": ["Hf 3.186 1.840 14.631", "Hf 0.000 0.000 17.080", "Zn 3.186 1.840 19.256", "Hf 6.372 3.679 21.386"]}}, "notes_on_the_results": {"doubts": ["The clean slab is magnetic in r²SCAN+rVV10 and RPBE, which may be an artefact, and the energies there include whatever of that magnetism the metal quenches."]}, "run_times": ["r²SCAN+rVV10 relaxation of a bulk metal in the DFT code, 2 runs (2 atoms): 10 to 16 s each on 8 vCPUs (AMD EPYC).", "r²SCAN+rVV10 relaxation of a clean slab (8 atoms): 300 s on 16 vCPUs (AMD EPYC).", "r²SCAN+rVV10 relaxation of whole layers, with the search for lower states, in the DFT code, 6 runs (9 to 10 atoms): 348 to 1,643 s each on 8 vCPUs (AMD EPYC).", "r²SCAN+rVV10 relaxation of whole layers from a shifted start, with no symmetry, in the DFT code, 4 runs (9 to 11 atoms): 250 to 584 s each on 8 vCPUs (AMD EPYC).", "PBEsol relaxation of a bulk metal in the DFT code, 2 runs (2 atoms): 8 to 10 s each on 8 vCPUs (AMD EPYC).", "PBEsol relaxation of a clean slab (8 atoms): 28 s on 16 vCPUs (AMD EPYC).", "PBEsol relaxation of whole layers, with the search for lower states, in the DFT code, 4 runs (9 to 11 atoms): 108 to 471 s each on 8 vCPUs (AMD EPYC).", "PBEsol relaxation of whole layers from a shifted start, with no symmetry, in the DFT code, 4 runs (9 to 11 atoms): 61 to 163 s each on 8 vCPUs (AMD EPYC).", "rev-vdW-DF2 relaxation of a bulk metal in the DFT code, 2 runs (2 atoms): 12 s each on 8 vCPUs (AMD EPYC).", "rev-vdW-DF2 relaxation of a clean slab (8 atoms): 25 s on 16 vCPUs (AMD EPYC).", "rev-vdW-DF2 relaxation of whole layers, with the search for lower states, in the DFT code, 4 runs (9 to 11 atoms): 269 to 349 s each on 8 vCPUs (AMD EPYC, Intel Xeon).", "rev-vdW-DF2 relaxation of whole layers from a shifted start, with no symmetry, in the DFT code, 4 runs (9 to 11 atoms): 89 to 254 s each on 8 vCPUs (AMD EPYC).", "RPBE relaxation of a bulk metal in the DFT code, 2 runs (2 atoms): 8 to 22 s each on 8 vCPUs (AMD EPYC).", "RPBE relaxation of a clean slab (8 atoms): 32 s on 16 vCPUs (AMD EPYC).", "RPBE relaxation of whole layers, with the search for lower states, in the DFT code, 4 runs (9 to 11 atoms): 371 to 583 s each on 8 vCPUs (AMD EPYC).", "RPBE relaxation of whole layers from a shifted start, with no symmetry, in the DFT code, 4 runs (9 to 11 atoms): 217 to 267 s each on 8 vCPUs (AMD EPYC).", "r²SCAN+rVV10 relaxation of whole layers, with the search for lower states, in the DFT code, 2 runs (11 atoms): 390 to 472 s each on 16 vCPUs (AMD EPYC).", "r²SCAN+rVV10 single point of a clean slab, with the search for lower states, in the DFT code (8 atoms): 186 s on 16 vCPUs (AMD EPYC).", "r²SCAN+rVV10 states of a free atom in the DFT code (1 atoms): 23 s on 8 vCPUs (AMD EPYC).", "PBEsol single point of a clean slab, with the search for lower states, in the DFT code (8 atoms): 90 s on 16 vCPUs (AMD EPYC).", "PBEsol states of a free atom in the DFT code (1 atoms): 11 s on 8 vCPUs (AMD EPYC).", "rev-vdW-DF2 single point of a clean slab, with the search for lower states, in the DFT code (8 atoms): 69 s on 16 vCPUs (AMD EPYC).", "rev-vdW-DF2 states of a free atom in the DFT code (1 atoms): 14 s on 8 vCPUs (AMD EPYC).", "RPBE single point of a clean slab, with the search for lower states, in the DFT code (8 atoms): 120 s on 16 vCPUs (AMD EPYC).", "RPBE states of a free atom in the DFT code (1 atoms): 7 s on 8 vCPUs (AMD EPYC)."]}